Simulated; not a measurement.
{"formula": "Ti3Se2", "space_group": "I4/mmm", "property": "Bader charges", "method": {"name": "r²SCAN+rVV10, with Bader's analysis of the density", "program": "our DFT code", "known_error": "In our tests on over 100 crystals, our DFT code's and VASP's mean charges of an element differed by 0.01 e in the median, and by about 0.3 e at most, in perchlorates, where our DFT code's match a calculation with all the electrons."}, "notes": ["Sites are numbered by element in the order of the structure's list, and are given only where an element's atoms differ by 0.05 e or more.", "A Bader charge is not an oxidation state: in a salt it's usually smaller, and in an alloy it also counts how the atoms share the space.", "Our own script averages the atoms' charges, and gives any maximum of the density on a bond between two like atoms of a non-metal or metalloid to those atoms.", "Electrons between the atoms, as in an electride, count as an atom's unless the density has a maximum there."], "values": {"mean_charges_e": {"Ti": 0.79, "Se": -1.19}, "charges_of_unlike_sites_e": {"Ti1": 0.73, "Ti2": 0.82}, "mean_basin_volumes_Å3": {"Ti": 13.6, "Se": 26.1}}, "structure": {"cell": {"a": 3.358, "c": 16.481}, "sites": [["Ti", "2a", 0, 0, 0], ["Ti", "4e", 0, 0, 0.4014], ["Se", "4e", 0, 0, 0.1605]], "relaxed_in": "r²SCAN+rVV10", "starting_structure": "a guess, made by putting other elements into a known structure and scaling its cell"}, "ground_state": {"method": "r²SCAN+rVV10", "program": "our DFT code", "energy_above_hull_meV_per_atom": 43, "magnetic_order": "none"}, "run_times": {"this_property": ["Our DFT code, r²SCAN+rVV10 single point with Bader charges (5 atoms, 1,125 k-points): 10 s on 4 vCPUs (AMD EPYC)."]}}